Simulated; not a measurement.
{"material": "Fm-3m TiN(100) on P4₂/mnm MnF₂(110)", "family": "metals on semiconductors and insulators", "design": {"substrate": "MnF2", "film": "TiN", "fit": 1}, "method": "One abrupt interface between two stoichiometric slabs in vacuum, at 0 K, with the film strained to the substrate. Indices are on the axes of each space group's standard setting. Each crystal was relaxed beforehand in r²SCAN+rVV10 in VASP. The learned potential PET-MAD ranked its faces and endings, and with D3 chose the arrangement, and but for magnetic metals and some other magnets set the film's thinning and inner displacements and each slab's far face, which DFT holds as they are. r²SCAN+rVV10 in our DFT code (PAW, 480 eV, dipole correction) relaxed up to 6 Å on each side of the interface, and the same atoms of each slab alone, for up to three pairs of endings. The values are those of the pair with the highest work of separation less the cost of its two cuts, which is the potential's less what the bare slabs gain in DFT. Band edges are those of the unstrained bulk crystals in HSE06, plus any spin–orbit shift from r²SCAN in VASP, lined up by the atoms' potentials in each slab's middle, and followed to the interface along any field there.", "check_against_measurements": {"summary": "The barriers were compared with published measurements on 249 pairs, whatever face was measured and with a pair's two barriers related by its measured gap, and were 0.45 eV off for electrons and 0.53 for holes (root mean square), with the largest misses on wide gaps. Their differences between two substrates under one metal beat predicting none, though for electrons only narrowly without the gaps of over 5 eV, but those between two metals on one substrate didn't: they were 0.44 eV off against 0.38, though 70% of those measured at 0.2 eV or more had the right sign. The works were compared with those of 62 pairs, mostly from liquid drops on ceramics or glass and then raised by 28% (the median by which the solid metals' calculated surface energies exceed their liquids' measured surface tensions), and were 0.76 J/m² too high on average, most of all on nitrides, SiC and diamond, and their differences were worse than predicting none (1.04 against 0.54 J/m²). The dipole is unchecked. Where two metals' barriers were calculated to differ by 0.65 eV or more, the measured difference was typically a third of that, so a ranking of metals is the calculation's, and may not hold in real contacts. The 25 electron barriers that were calculated at 0.6 eV or less, with 1.5 eV or more for holes, were 0.5 eV too low on average. About a fifth of the library was added after this comparison: most of its magnets, ordered alloys and semimetals, every crystal of over 24 atoms, and those with Pr, Nd or a noble gas. Eleven electron barriers with those metals, seven of them Cr's, were then 0.77 eV off, or 0.43 without Cr on BN, which was 2.2 eV too low. Three more were stopped unfinished.", "properties": {"electron barrier": {"bar": "missed, with an error in a change of substrate of 0.63 eV, against a bar of 0.40 and 1.31 for predicting no change", "least_change_taken_as_resolved": "0.65 eV"}, "hole barrier": {"bar": "missed, with an error in a change of substrate of 0.80 eV, against a bar of 0.40 and 1.71 for predicting no change", "least_change_taken_as_resolved": "0.8 eV"}}, "failed": {"a barrier's change between two metals on one substrate": "an error of 0.44 eV, against a bar of 0.40 and 0.38 for predicting no change", "work of separation": "an error in a change of 1.04 J/m², against a bar of 0.45 and 0.54 for predicting no change"}}, "known_limit": "Against measurements of liquid metals on crystals with a gap, this method's works of separation did worse than predicting no change. They are those of ideal, clean faces, and can be many times the measured ones, above all on diamond, SiC and nitrides.", "warnings": ["HSE06 can miss a magnet's gap by over 1 eV. It makes those of iron(III)'s and chromium(III)'s oxides too wide, and those of manganese(II)'s compounds too narrow.", "Nothing tests how far the two crystals would react in time, or whether this interface could be grown. Other faces, endings or oxygen contents can give very different values."], "substrate": {"formula": "MnF2", "space_group": "P4_2/mnm", "lattice_lengths_A": [4.835, 4.835, 3.29], "face": "(110)", "cells_in_the_ending": 1, "outer_planes_before_relaxing": "F, Mn₂F₂ at 1.3 Å, F at 2.7 Å", "on_the_relaxed_bare_face": "each element's outermost atom lies at a depth of 0.0 Å for F and 1.2 Å for Mn", "space_group_note": "The group is that without the spins. The cell was relaxed in a magnetic order of lower symmetry.", "hse06_gap_eV": 4.82, "r2scan_rvv10_gap_without_spin_orbit_coupling_eV": 2.88, "spin_orbit_coupling_included": false, "bare_ionisation_energy_eV": 7.57, "bare_electron_affinity_eV": 2.75}, "film": {"formula": "TiN", "space_group": "Fm-3m", "lattice_lengths_A": [4.233, 4.233, 4.233], "face": "(100)", "cells_in_the_ending": 1, "outer_planes_before_relaxing": "TiN, TiN at 2.1 Å", "on_the_relaxed_bare_face": "each element's outermost atom lies at a depth of 0.0 Å for N and 0.2 Å for Ti", "note": "The lattice lengths are the unstrained crystal's, and the bare levels the strained film's.", "bare_work_function_eV": 2.84}, "fit": "5 cells of TiN(100) on 2 of MnF₂(110), with [031] along [001], in 45.0 Å² and 132 atoms; the film is strained by +2.2% and −1.7% in the plane and +0.1% along its normal", "values": {"electron_barrier_eV": 1.89, "hole_barrier_eV": 2.92, "work_of_separation_J_per_m2": 1.17, "shortest_distance_across_A": 2.04, "interface_dipole_eV": -1.8}, "standard_errors": {}, "definitions": {"electron_barrier_eV": "The substrate's conduction edge less the Fermi level.", "hole_barrier_eV": "The Fermi level less the substrate's valence edge.", "work_of_separation_J_per_m2": "The energy to part the interface into two relaxed slabs, with the film still strained.", "shortest_distance_across_A": "The shortest distance between an atom of the substrate and one of the film.", "interface_dipole_eV": "How far joining raises the film's levels against the substrate's, from where a common vacuum level puts them."}, "search": ["the learned potential PET-MAD, with D3's dispersion, relaxed 32 placings, and has a work of separation of 1.20 J/m² for this one", "MnF₂ ends, before relaxing and in one cell of its face, in F, Mn₂F₂ at 1.3 Å, F at 2.7 Å", "TiN ends, before relaxing and in one cell of its face, in TiN, TiN at 2.1 Å", "the potential has no spin, and was given Zn in place of Mn", "in the search, magnetic MnF₂ kept its bulk's structure throughout"], "other_endings": [], "bonding": "shortest distance across 2.04 Å (Ti–F, the film's atom first); contacts within 1.17 times their covalent radii and 0.7 Å of both atoms' shortest: Ti–F 8.9 per nm² at 2.04–2.20 Å, Ti–Mn 4.4 per nm² at 2.98–2.99 Å", "magnetism": ["bulk MnF₂ is antiferromagnetic, with 4.6 µB on Mn, which came lowest from 7 collinear starts in VASP's r²SCAN before it was relaxed, by 15 meV for each magnetic atom; longer and non-collinear orders weren't tried, and the real crystal's may differ", "in our DFT code's spheres, which differ from VASP's, its magnetic atoms nearest the interface have 4.1 to 4.2 µB on Mn, against 4.1 µB on Mn at the bare face; inside the slab they have 4.2 µB on Mn", "MnF₂'s cells are counted as magnetic ones, and its slab's moments needn't cancel", "with spins started as in the bulk, the joined cell has −0.9 µB, and its parts 0.0"], "moments_of_the_structures_atoms_bohr_magnetons": [-0.08, 4.18, -4.19, 0.03, 0.03, -0.02, -0.02, 4.2, -4.2, 0.03, 0.03, -0.03, -0.03, 4.2, -4.2, 0.03, 0.03, -0.03, -0.03, 4.2, -4.2, 0.03, 0.03, -0.02, -0.02, 4.1, -4.18, 0.03, 0.03, -0.03, -0.03, 4.09, -4.21, 0.01, 0.01, -0.04, -0.08, 4.18, -4.19, 0.03, 0.03, -0.02, -0.02, 4.2, -4.2, 0.03, 0.03, -0.03, -0.03, 4.2, -4.2, 0.03, 0.03, -0.03, -0.03, 4.2, -4.2, 0.03, 0.03, -0.02, -0.02, 4.1, -4.22, 0.02, 0.02, -0.04, -0.03, 4.09, -4.18, 0.01, 0.01, -0.04, 0.0, -0.0, 0.0, -0.0, 0.0, 0.0, 0.01, -0.0, -0.01, -0.0, 0.01, -0.02, 0.0, -0.0, 0.0, 0.0, 0.0, 0.0, 0.0, -0.0, -0.01, -0.0, -0.0, 0.01, 0.0, -0.0, 0.0, 0.0, -0.0, 0.0, 0.0, 0.0, -0.0, -0.0, -0.0, 0.01, 0.0, -0.0, 0.0, 0.0, 0.0, 0.0, 0.01, -0.0, -0.01, -0.0, 0.01, 0.01, 0.0, -0.0, -0.0, 0.0, -0.0, 0.0, 0.0, 0.0, -0.0, 0.01, -0.2, 0.01], "structure": {"cell_A": [[6.579, 0.0, 0.0], [0.0, 6.838, 0.0], [0.0, 0.0, 46.08]], "symbols": "F Mn Mn F F F F Mn Mn F F F F Mn Mn F F F F Mn Mn F F F F Mn Mn F F F F Mn Mn F F F F Mn Mn F F F F Mn Mn F F F F Mn Mn F F F F Mn Mn F F F F Mn Mn F F F F Mn Mn F F F Ti N Ti N Ti N Ti N Ti N Ti N Ti N Ti N Ti N Ti N Ti N Ti N Ti N Ti N Ti N Ti N Ti N Ti N Ti N Ti N Ti N Ti N Ti N Ti N Ti N Ti N Ti N Ti N Ti N Ti N", "substrate_atoms": 72, "positions_from_the_learned_potential_A": [[0.0, 0.0, 6.86], [0.0, 3.42, 8.2], [1.64, 0.0, 8.2], [1.64, 2.08, 8.2], [1.64, 4.76, 8.2], [0.0, 0.0, 9.54], [0.0, 3.42, 10.28], [0.0, 0.0, 11.62], [1.64, 3.42, 11.62], [1.64, 5.5, 11.62], [1.64, 1.34, 11.62], [0.0, 3.42, 12.96], [0.0, 0.0, 13.7], [0.0, 3.42, 15.04], [1.64, 0.0, 15.04], [1.64, 2.08, 15.04], [1.64, 4.76, 15.04], [0.0, 0.0, 16.38], [0.0, 3.42, 17.11], [0.0, 0.0, 18.45], [1.64, 3.42, 18.45], [1.64, 5.5, 18.45], [1.64, 1.34, 18.45], [0.0, 3.42, 19.8], [0.0, 0.0, 20.53], [0.0, 3.42, 21.87], [1.64, 0.0, 21.87], [1.64, 2.08, 21.87], [1.64, 4.76, 21.87], [0.0, 0.0, 23.21], [0.0, 3.42, 23.95], [0.0, 0.0, 25.29], [1.64, 3.42, 25.29], [1.64, 5.5, 25.29], [1.64, 1.34, 25.29], [0.0, 3.42, 26.63], [3.29, 0.0, 6.86], [3.29, 3.42, 8.2], [4.93, 0.0, 8.2], [4.93, 2.08, 8.2], [4.93, 4.76, 8.2], [3.29, 0.0, 9.54], [3.29, 3.42, 10.28], [3.29, 0.0, 11.62], [4.93, 3.42, 11.62], [4.93, 5.5, 11.62], [4.93, 1.34, 11.62], [3.29, 3.42, 12.96], [3.29, 0.0, 13.7], [3.29, 3.42, 15.04], [4.93, 0.0, 15.04], [4.93, 2.08, 15.04], [4.93, 4.76, 15.04], [3.29, 0.0, 16.38], [3.29, 3.42, 17.11], [3.29, 0.0, 18.45], [4.93, 3.42, 18.45], [4.93, 5.5, 18.45], [4.93, 1.34, 18.45], [3.29, 3.42, 19.8], [3.29, 0.0, 20.53], [3.29, 3.42, 21.87], [4.93, 0.0, 21.87], [4.93, 2.08, 21.87], [4.93, 4.76, 21.87], [3.29, 0.0, 23.21], [3.29, 3.42, 23.95], [3.29, 0.0, 25.29], [4.93, 3.42, 25.29], [4.93, 5.5, 25.29], [4.93, 1.34, 25.29], [3.29, 3.42, 26.63], [1.65, 3.41, 39.04], [2.31, 5.47, 39.22], [2.31, 5.47, 37.04], [1.65, 3.42, 37.06], [1.65, 3.42, 34.97], [2.31, 5.47, 34.94], [2.31, 5.47, 32.81], [1.65, 3.41, 32.87], [1.65, 3.41, 30.76], [2.31, 5.47, 30.72], [2.32, 5.49, 28.75], [1.65, 3.41, 28.7], [2.97, 0.68, 39.04], [3.63, 2.73, 39.22], [3.63, 2.73, 37.04], [2.97, 0.68, 37.06], [2.97, 0.68, 34.97], [3.63, 2.73, 34.94], [3.63, 2.73, 32.81], [2.97, 0.68, 32.85], [2.97, 0.7, 30.73], [3.62, 2.74, 30.7], [3.6, 2.76, 28.65], [2.97, 0.68, 28.51], [5.6, 2.05, 39.04], [6.26, 4.1, 39.22], [6.26, 4.1, 37.04], [5.6, 2.05, 37.06], [5.6, 2.05, 34.97], [6.26, 4.1, 34.94], [6.25, 4.1, 32.81], [5.6, 2.05, 32.86], [5.58, 2.06, 30.74], [6.26, 4.09, 30.71], [6.28, 4.06, 28.65], [5.59, 2.02, 28.63], [0.34, 6.15, 39.04], [1.0, 1.37, 39.22], [0.99, 1.36, 37.04], [0.34, 6.15, 37.06], [0.34, 6.15, 34.97], [1.0, 1.36, 34.94], [0.99, 1.36, 32.81], [0.34, 6.15, 32.85], [0.32, 6.13, 30.73], [0.99, 1.35, 30.72], [0.98, 1.34, 28.75], [0.34, 6.15, 28.52], [4.29, 4.78, 39.04], [4.94, 6.84, 39.22], [4.94, 6.83, 37.04], [4.29, 4.78, 37.06], [4.28, 4.78, 34.97], [4.94, 6.84, 34.94], [4.94, 6.83, 32.81], [4.28, 4.78, 32.86], [4.3, 4.77, 30.74], [4.94, 6.83, 30.72], [4.94, 6.83, 28.74], [4.3, 4.81, 28.63]], "relaxed_positions_A": [[0.0, 0.0, 6.86], [0.0, 3.42, 8.2], [1.64, 0.0, 8.2], [1.64, 2.08, 8.2], [1.64, 4.76, 8.2], [0.0, 0.0, 9.54], [0.0, 3.42, 10.28], [0.0, 0.0, 11.62], [1.64, 3.42, 11.62], [1.64, 5.5, 11.62], [1.64, 1.34, 11.62], [0.0, 3.42, 12.96], [0.0, 0.0, 13.7], [0.0, 3.42, 15.04], [1.64, 0.0, 15.04], [1.64, 2.08, 15.04], [1.64, 4.76, 15.04], [0.0, 0.0, 16.38], [0.0, 3.42, 17.11], [0.0, 0.0, 18.45], [1.64, 3.42, 18.45], [1.64, 5.5, 18.45], [1.64, 1.34, 18.45], [0.0, 3.42, 19.8], [0.0, 0.0, 20.53], [0.04, 3.47, 21.8], [1.64, -0.0, 21.87], [1.61, 2.06, 21.71], [1.68, 4.78, 21.71], [0.14, -0.25, 23.34], [0.27, 3.34, 23.82], [-0.18, -0.31, 25.51], [1.65, 3.42, 25.41], [2.11, 5.51, 25.87], [1.18, 1.33, 25.87], [-0.23, 4.15, 26.06], [3.29, 0.0, 6.86], [3.29, 3.42, 8.2], [4.93, 0.0, 8.2], [4.93, 2.08, 8.2], [4.93, 4.76, 8.2], [3.29, 0.0, 9.54], [3.29, 3.42, 10.28], [3.29, 0.0, 11.62], [4.93, 3.42, 11.62], [4.93, 5.5, 11.62], [4.93, 1.34, 11.62], [3.29, 3.42, 12.96], [3.29, 0.0, 13.7], [3.29, 3.42, 15.04], [4.93, 0.0, 15.04], [4.93, 2.08, 15.04], [4.93, 4.76, 15.04], [3.29, 0.0, 16.38], [3.29, 3.42, 17.11], [3.29, 0.0, 18.45], [4.93, 3.42, 18.45], [4.93, 5.5, 18.45], [4.93, 1.34, 18.45], [3.29, 3.42, 19.8], [3.29, 0.0, 20.53], [3.25, 3.37, 21.8], [4.93, -0.0, 22.11], [4.96, 2.08, 21.99], [4.91, 4.75, 21.99], [3.15, 0.25, 23.34], [3.02, 3.5, 23.82], [3.48, 0.3, 25.51], [4.94, 3.42, 24.63], [4.7, 5.51, 24.78], [5.17, 1.32, 24.78], [3.53, 2.68, 26.06], [1.65, 3.41, 38.44], [2.31, 5.47, 38.62], [2.3, 5.47, 36.44], [1.65, 3.42, 36.46], [1.65, 3.42, 34.36], [2.31, 5.47, 34.33], [2.3, 5.46, 32.2], [1.65, 3.42, 32.25], [1.65, 3.42, 30.13], [2.3, 5.47, 30.1], [2.28, 5.44, 28.06], [1.65, 3.42, 27.98], [2.96, 0.68, 38.44], [3.62, 2.73, 38.62], [3.62, 2.73, 36.44], [2.96, 0.68, 36.46], [2.96, 0.68, 34.36], [3.62, 2.73, 34.33], [3.62, 2.73, 32.21], [2.96, 0.68, 32.25], [2.97, 0.67, 30.12], [3.62, 2.73, 30.12], [3.65, 2.76, 28.1], [2.98, 0.66, 27.95], [5.59, 2.05, 38.44], [6.25, 4.1, 38.62], [6.25, 4.1, 36.44], [5.59, 2.05, 36.46], [5.59, 2.05, 34.36], [6.25, 4.1, 34.33], [6.25, 4.1, 32.21], [5.6, 2.05, 32.26], [5.59, 2.04, 30.14], [6.25, 4.1, 30.12], [6.22, 4.08, 28.1], [5.6, 2.05, 28.03], [0.33, 6.15, 38.44], [0.99, 1.37, 38.62], [0.99, 1.36, 36.44], [0.33, 6.15, 36.46], [0.33, 6.15, 34.36], [0.99, 1.36, 34.33], [1.0, 1.37, 32.2], [0.33, 6.15, 32.25], [0.32, 6.16, 30.12], [0.99, 1.37, 30.1], [1.01, 1.39, 28.06], [0.32, 6.17, 27.95], [4.28, 4.78, 38.44], [4.94, 6.84, 38.62], [4.93, 6.83, 36.44], [4.28, 4.78, 36.46], [4.28, 4.78, 34.36], [4.94, 6.84, 34.33], [4.94, 6.84, 32.22], [4.28, 4.79, 32.26], [4.28, 4.79, 30.14], [4.94, 6.84, 30.12], [4.94, 6.83, 28.09], [4.27, 4.78, 28.03]], "largest_force_eV_per_A": 0.048}, "run_times": ["structure search with the learned potential PET-MAD and D3 (132 atoms): 156 s on 16 vCPUs (AMD EPYC).", "r²SCAN+rVV10 potentials and edges of a bulk crystal in our DFT code (6 atoms): 6 s on 16 vCPUs (AMD EPYC).", "HSE06 band edges of a bulk crystal in our DFT code (6 atoms): 20 s on 16 vCPUs (Intel Xeon).", "r²SCAN+rVV10 relaxation of a slab in our DFT code, 4 runs (60 to 132 atoms): 38 to 3,134 s each on 16 vCPUs (AMD EPYC).", "r²SCAN+rVV10 single point of a slab in our DFT code (132 atoms): 550 s on 60 vCPUs (Intel Xeon).", "r²SCAN+rVV10 single point of a slab in our DFT code, 2 runs (60 to 72 atoms): 61 to 195 s each on 16 vCPUs (AMD EPYC)."]}